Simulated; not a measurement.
{"material": "I4/mmm MoSi₂(001) on C2/m In₂Ge₂O₇(010)", "family": "metals on semiconductors and insulators", "design": {"substrate": "In2Ge2O7", "film": "MoSi2", "fit": 1}, "method": "One abrupt interface between two stoichiometric slabs in vacuum, at 0 K, with the film strained to the substrate. Indices are on the axes of each space group's standard setting. Each crystal was relaxed beforehand in r²SCAN+rVV10 in VASP. The learned potential PET-MAD ranked its faces and endings, and with D3 chose the arrangement, and but for magnetic metals and some other magnets set the film's thinning and inner displacements and each slab's far face, which DFT holds as they are. r²SCAN+rVV10 in our DFT code (PAW, 480 eV, dipole correction) relaxed up to 6 Å on each side of the interface, and the same atoms of each slab alone, for up to three pairs of endings. The values are those of the pair with the highest work of separation less the cost of its two cuts, which is the potential's less what the bare slabs gain in DFT. Band edges are those of the unstrained bulk crystals in HSE06, plus any spin–orbit shift from r²SCAN in VASP, lined up by the atoms' potentials in each slab's middle, and followed to the interface along any field there.", "check_against_measurements": {"summary": "The barriers were compared with published measurements on 249 pairs, whatever face was measured and with a pair's two barriers related by its measured gap, and were 0.45 eV off for electrons and 0.53 for holes (root mean square), with the largest misses on wide gaps. Their differences between two substrates under one metal beat predicting none, though for electrons only narrowly without the gaps of over 5 eV, but those between two metals on one substrate didn't: they were 0.44 eV off against 0.38, though 70% of those measured at 0.2 eV or more had the right sign. The works were compared with those of 62 pairs, mostly from liquid drops on ceramics or glass and then raised by 28% (the median by which the solid metals' calculated surface energies exceed their liquids' measured surface tensions), and were 0.76 J/m² too high on average, most of all on nitrides, SiC and diamond, and their differences were worse than predicting none (1.04 against 0.54 J/m²). The dipole is unchecked. Where two metals' barriers were calculated to differ by 0.65 eV or more, the measured difference was typically a third of that, so a ranking of metals is the calculation's, and may not hold in real contacts. The 25 electron barriers that were calculated at 0.6 eV or less, with 1.5 eV or more for holes, were 0.5 eV too low on average. About a fifth of the library was added after this comparison: most of its magnets, ordered alloys and semimetals, every crystal of over 24 atoms, and those with Pr, Nd or a noble gas. Eleven electron barriers with those metals, seven of them Cr's, were then 0.77 eV off, or 0.43 without Cr on BN, which was 2.2 eV too low. Three more were stopped unfinished.", "properties": {"electron barrier": {"bar": "missed, with an error in a change of substrate of 0.63 eV, against a bar of 0.40 and 1.31 for predicting no change", "least_change_taken_as_resolved": "0.65 eV"}, "hole barrier": {"bar": "missed, with an error in a change of substrate of 0.80 eV, against a bar of 0.40 and 1.71 for predicting no change", "least_change_taken_as_resolved": "0.8 eV"}}, "failed": {"a barrier's change between two metals on one substrate": "an error of 0.44 eV, against a bar of 0.40 and 0.38 for predicting no change", "work of separation": "an error in a change of 1.04 J/m², against a bar of 0.45 and 0.54 for predicting no change"}}, "known_limit": "Against measurements of liquid metals on crystals with a gap, this method's works of separation did worse than predicting no change. They are those of ideal, clean faces, and can be many times the measured ones, above all on diamond, SiC and nitrides.", "warnings": ["Nothing tests how far the two crystals would react in time, or whether this interface could be grown. Other faces, endings or oxygen contents can give very different values."], "caution": "Some of these results are doubtful; see the notes after them.", "substrate": {"formula": "In2Ge2O7", "space_group": "C2/m", "lattice_lengths_A": [6.693, 8.808, 4.938], "face": "(010)", "cells_in_the_ending": 1, "outer_planes_before_relaxing": "InO₂, Ge₂O₃ at 1.7 Å", "on_the_relaxed_bare_face": "each element's outermost atom lies at a depth of 0.0 Å for O, 0.2 Å for In and 1.5 Å for Ge", "hse06_gap_eV": 3.88, "r2scan_rvv10_gap_without_spin_orbit_coupling_eV": 2.72, "spin_orbit_coupling_included": true, "bare_ionisation_energy_eV": 8.25, "bare_electron_affinity_eV": 4.38}, "film": {"formula": "MoSi2", "space_group": "I4/mmm", "lattice_lengths_A": [3.198, 3.198, 7.817], "face": "(001)", "cells_in_the_ending": 1, "outer_planes_before_relaxing": "Si, Mo at 1.3 Å, Si at 2.6 Å", "on_the_relaxed_bare_face": "each element's outermost atom lies at a depth of 0.0 Å for Si and 1.2 Å for Mo", "note": "The lattice lengths are the unstrained crystal's, and the bare levels the strained film's.", "bare_work_function_eV": 4.64}, "fit": "6 cells of MoSi₂(001) on 2 of In₂Ge₂O₇(010), with [1-20] along [101], in 64.6 Å² and 164 atoms; the film is strained by +4.3% and +0.9% in the plane and −0.4% along its normal", "values": {"electron_barrier_eV": 0.0, "hole_barrier_eV": 3.87, "work_of_separation_J_per_m2": 2.15, "shortest_distance_across_A": 1.73, "interface_dipole_eV": 0.26}, "standard_errors": {"electron_barrier_eV": 0.2, "hole_barrier_eV": 0.2, "interface_dipole_eV": 0.2}, "definitions": {"electron_barrier_eV": "The substrate's conduction edge less the Fermi level.", "hole_barrier_eV": "The Fermi level less the substrate's valence edge.", "work_of_separation_J_per_m2": "The energy to part the interface into two relaxed slabs, with the film still strained.", "shortest_distance_across_A": "The shortest distance between an atom of the substrate and one of the film.", "interface_dipole_eV": "How far joining raises the film's levels against the substrate's, from where a common vacuum level puts them.", "standard_errors": "Rough allowances for tied endings, a field in a slab, charge in r²SCAN's bands or a semimetal's gap on the k-mesh. They aren't statistical, and leave out the method's own error."}, "search": ["the learned potential PET-MAD, with D3's dispersion, relaxed 32 placings, and has a work of separation of 2.42 J/m² for this one", "In₂Ge₂O₇ ends, before relaxing and in one cell of its face, in InO₂, Ge₂O₃ at 1.7 Å", "MoSi₂ ends, before relaxing and in one cell of its face, in Si, Mo at 1.3 Å, Si at 2.6 Å"], "other_endings": [], "bonding": "shortest distance across 1.73 Å (Si–O, the film's atom first); contacts within 1.17 times their covalent radii and 0.7 Å of both atoms' shortest: Si–O 6.2 per nm² at 1.73–1.74 Å, Si–In 3.1 per nm² at 2.53 Å, Mo–In 3.1 per nm² at 2.86 Å", "structure": {"cell_A": [[3.51, 6.539, 0.0], [-6.367, 6.539, 0.0], [0.0, 0.0, 46.08]], "symbols": "In O O Ge Ge O O O O O In In O O Ge Ge O O O O O In In O O Ge Ge O O O O O In In O O Ge Ge O O O O O In In O O Ge Ge O O O O O In In O O Ge Ge O O O O O In In O O Ge Ge O O O O O In In O O Ge Ge O O O O O In In O O Ge Ge O O O O O In In O O Ge Ge O O O O O In Si Mo Si Si Mo Si Si Mo Si Si Mo Si Si Mo Si Si Mo Si Si Mo Si Si Mo Si Si Mo Si Si Mo Si Si Mo Si Si Mo Si Si Mo Si Si Mo Si Si Mo Si Si Mo Si Si Mo Si Si Mo Si", "substrate_atoms": 110, "positions_from_the_learned_potential_A": [[-2.14, 9.81, 6.97], [0.71, 1.85, 6.76], [-3.57, 11.22, 6.75], [1.89, 5.06, 8.22], [-4.74, 8.02, 8.22], [-3.9, 6.54, 7.84], [0.51, 4.0, 8.52], [-3.37, 9.08, 8.52], [-3.52, 11.6, 9.7], [0.67, 1.47, 9.7], [-2.14, 9.81, 10.12], [-1.43, 6.54, 11.06], [-0.04, 4.84, 11.35], [-2.82, 8.24, 11.35], [-3.82, 8.27, 12.78], [0.96, 4.81, 12.78], [-4.61, 9.81, 12.78], [-5.15, 7.13, 12.78], [2.29, 5.95, 12.78], [-2.85, 8.24, 14.25], [-0.01, 4.84, 14.25], [-1.43, 6.54, 14.49], [-2.14, 9.81, 15.48], [0.71, 1.57, 15.72], [-3.56, 11.5, 15.72], [1.83, 5.0, 17.19], [-4.69, 8.07, 17.19], [-3.9, 6.54, 17.19], [0.5, 3.86, 17.19], [-3.36, 9.22, 17.19], [-3.56, 11.5, 18.65], [0.71, 1.57, 18.65], [-2.14, 9.81, 18.89], [-1.43, 6.54, 19.89], [-0.01, 4.84, 20.13], [-2.85, 8.24, 20.13], [-3.82, 8.27, 21.59], [0.96, 4.81, 21.59], [-4.61, 9.81, 21.59], [-5.15, 7.13, 21.59], [2.29, 5.95, 21.59], [-2.89, 8.23, 23.09], [0.04, 4.85, 23.09], [-1.43, 6.54, 23.29], [-2.12, 9.86, 24.22], [0.74, 1.4, 24.66], [-3.59, 11.68, 24.66], [1.55, 5.08, 25.89], [-4.41, 8.0, 25.89], [0.4, 6.36, 25.99], [0.47, 3.7, 25.89], [-3.32, 9.37, 25.89], [2.26, 5.03, 27.52], [-5.11, 8.04, 27.52], [-2.29, 10.15, 27.57], [-0.71, 3.27, 6.97], [-0.72, 8.39, 6.76], [-2.14, 4.69, 6.75], [-3.05, 5.06, 8.22], [0.19, 8.02, 8.22], [1.04, 6.54, 7.84], [-0.92, 10.54, 8.52], [-1.94, 2.54, 8.52], [-2.09, 5.07, 9.7], [-0.76, 8.01, 9.7], [-0.71, 3.27, 10.12], [-0.0, 0.0, 11.06], [-1.47, 11.38, 11.35], [-1.39, 1.7, 11.35], [1.12, 8.27, 12.78], [-3.97, 4.81, 12.78], [-3.18, 3.27, 12.78], [-0.21, 7.13, 12.78], [-2.64, 5.95, 12.78], [-1.42, 1.7, 14.25], [-1.44, 11.38, 14.25], [-2.86, 13.08, 14.49], [-0.71, 3.27, 15.48], [-0.72, 8.11, 15.72], [-2.13, 4.97, 15.72], [-3.11, 5.0, 17.19], [0.25, 8.07, 17.19], [1.04, 6.54, 17.19], [-0.93, 10.4, 17.19], [-1.93, 2.68, 17.19], [-2.13, 4.97, 18.65], [-0.72, 8.11, 18.65], [-0.71, 3.27, 18.89], [-6.37, 6.54, 19.89], [-1.44, 11.38, 20.13], [-1.42, 1.7, 20.13], [1.12, 8.27, 21.59], [-3.97, 4.81, 21.59], [-3.18, 3.27, 21.59], [-0.21, 7.13, 21.59], [-2.64, 5.95, 21.59], [-1.42, 1.66, 23.07], [-1.44, 11.42, 23.07], [-2.86, 13.08, 23.25], [-0.73, 3.21, 24.23], [-0.78, 8.2, 24.51], [-2.08, 4.87, 24.51], [-2.94, 5.01, 26.02], [0.09, 8.06, 26.02], [-3.26, 6.71, 25.98], [-0.9, 10.6, 25.97], [-1.95, 2.46, 25.97], [-1.89, 4.82, 27.46], [-0.97, 8.25, 27.46], [-0.56, 2.92, 27.57], [-4.77, 4.9, 39.33], [-3.18, 3.27, 38.13], [-4.77, 4.91, 36.86], [0.0, 0.0, 35.58], [-4.78, 4.91, 34.31], [-3.18, 3.27, 33.03], [-1.27, 11.43, 31.75], [0.33, 9.8, 30.53], [-4.64, 5.08, 29.31], [-4.66, 8.17, 39.33], [-3.07, 6.54, 38.13], [-4.66, 8.17, 36.86], [0.11, 3.27, 35.58], [-4.67, 8.17, 34.31], [-3.07, 6.55, 33.03], [-4.67, 8.22, 31.73], [-3.05, 6.62, 30.49], [-4.69, 8.1, 29.18], [1.82, 4.9, 39.33], [-2.96, 9.81, 38.13], [1.81, 4.91, 36.86], [0.22, 6.54, 35.58], [1.81, 4.91, 34.31], [-2.96, 9.8, 33.02], [1.82, 4.86, 31.73], [-2.94, 9.79, 30.38], [1.84, 4.97, 29.18], [-1.59, 1.63, 39.33], [-6.36, 6.54, 38.13], [-1.59, 1.64, 36.86], [-3.18, 3.27, 35.58], [-1.59, 1.64, 34.31], [-0.0, 0.0, 33.03], [-1.59, 1.64, 31.76], [-2.85, 13.07, 30.53], [1.79, 8.0, 29.32], [-1.48, 4.9, 39.33], [0.11, 3.27, 38.13], [-1.48, 4.91, 36.86], [-3.07, 6.54, 35.58], [-1.48, 4.91, 34.31], [0.11, 3.28, 33.02], [-1.49, 4.89, 31.74], [0.08, 3.29, 30.38], [-1.69, 5.04, 29.16], [-1.37, 8.17, 39.33], [0.22, 6.54, 38.13], [-1.37, 8.17, 36.86], [-2.96, 9.81, 35.58], [-1.37, 8.17, 34.31], [0.21, 6.53, 33.03], [-1.36, 8.18, 31.74], [0.2, 6.46, 30.49], [-1.17, 8.03, 29.16]], "relaxed_positions_A": [[-2.14, 9.81, 6.97], [0.71, 1.85, 6.76], [-3.57, 11.22, 6.75], [1.89, 5.06, 8.22], [-4.74, 8.02, 8.22], [-3.9, 6.54, 7.84], [0.51, 4.0, 8.52], [-3.37, 9.08, 8.52], [-3.52, 11.6, 9.7], [0.67, 1.47, 9.7], [-2.14, 9.81, 10.12], [-1.43, 6.54, 11.06], [-0.04, 4.84, 11.35], [-2.82, 8.24, 11.35], [-3.82, 8.27, 12.78], [0.96, 4.81, 12.78], [-4.61, 9.81, 12.78], [-5.15, 7.13, 12.78], [2.29, 5.95, 12.78], [-2.85, 8.24, 14.25], [-0.01, 4.84, 14.25], [-1.43, 6.54, 14.49], [-2.14, 9.81, 15.48], [0.71, 1.57, 15.72], [-3.56, 11.5, 15.72], [1.83, 5.0, 17.19], [-4.69, 8.07, 17.19], [-3.9, 6.54, 17.19], [0.5, 3.86, 17.19], [-3.36, 9.22, 17.19], [-3.56, 11.5, 18.65], [0.71, 1.57, 18.65], [-2.14, 9.81, 18.89], [-1.43, 6.54, 19.89], [-0.01, 4.84, 20.13], [-2.85, 8.24, 20.13], [-3.82, 8.27, 21.59], [0.96, 4.81, 21.59], [-4.61, 9.81, 21.59], [-5.15, 7.13, 21.59], [2.29, 5.95, 21.59], [-2.87, 8.25, 23.06], [0.01, 4.83, 23.06], [-1.43, 6.54, 23.35], [-2.11, 9.87, 24.25], [0.75, 1.41, 24.65], [-3.61, 11.67, 24.65], [1.54, 5.07, 25.88], [-4.39, 8.01, 25.88], [0.37, 6.34, 25.77], [0.47, 3.68, 25.89], [-3.33, 9.39, 25.88], [2.23, 5.11, 27.51], [-5.08, 7.97, 27.51], [-2.3, 10.17, 27.6], [-0.71, 3.27, 6.97], [-0.72, 8.39, 6.76], [-2.14, 4.69, 6.75], [-3.05, 5.06, 8.22], [0.19, 8.02, 8.22], [1.04, 6.54, 7.84], [-0.92, 10.54, 8.52], [-1.94, 2.54, 8.52], [-2.09, 5.07, 9.7], [-0.76, 8.01, 9.7], [-0.71, 3.27, 10.12], [-0.0, 0.0, 11.06], [-1.47, 11.38, 11.35], [-1.39, 1.7, 11.35], [1.12, 8.27, 12.78], [-3.97, 4.81, 12.78], [-3.18, 3.27, 12.78], [-0.21, 7.13, 12.78], [-2.64, 5.95, 12.78], [-1.42, 1.7, 14.25], [-1.44, 11.38, 14.25], [-2.86, 13.08, 14.49], [-0.71, 3.27, 15.48], [-0.72, 8.11, 15.72], [-2.13, 4.97, 15.72], [-3.11, 5.0, 17.19], [0.25, 8.07, 17.19], [1.04, 6.54, 17.19], [-0.93, 10.4, 17.19], [-1.93, 2.68, 17.19], [-2.13, 4.97, 18.65], [-0.72, 8.11, 18.65], [-0.71, 3.27, 18.89], [-6.37, 6.54, 19.89], [-1.44, 11.38, 20.13], [-1.42, 1.7, 20.13], [1.12, 8.27, 21.59], [-3.97, 4.81, 21.59], [-3.18, 3.27, 21.59], [-0.21, 7.13, 21.59], [-2.64, 5.95, 21.59], [-1.39, 1.67, 23.03], [-1.47, 11.41, 23.03], [-2.86, 13.08, 23.28], [-0.75, 3.2, 24.25], [-0.76, 8.24, 24.5], [-2.1, 4.84, 24.5], [-2.96, 5.03, 26.02], [0.1, 8.04, 26.02], [-3.23, 6.74, 25.77], [-0.91, 10.62, 25.95], [-1.95, 2.46, 25.95], [-1.87, 4.88, 27.43], [-0.99, 8.2, 27.43], [-0.55, 2.9, 27.6], [-4.77, 4.9, 39.33], [-3.18, 3.27, 38.13], [-4.77, 4.9, 36.87], [0.0, -0.0, 35.58], [-4.77, 4.9, 34.31], [-3.18, 3.27, 33.03], [-1.25, 11.43, 31.7], [0.33, 9.81, 30.48], [-4.61, 5.14, 29.23], [-4.66, 8.17, 39.33], [-3.07, 6.54, 38.13], [-4.66, 8.17, 36.87], [0.11, 3.27, 35.58], [-4.67, 8.17, 34.31], [-3.08, 6.54, 33.04], [-4.66, 8.23, 31.72], [-3.04, 6.59, 30.5], [-4.7, 8.13, 29.18], [1.82, 4.9, 39.33], [-2.96, 9.81, 38.13], [1.81, 4.9, 36.87], [0.22, 6.54, 35.58], [1.81, 4.9, 34.31], [-2.96, 9.8, 33.03], [1.81, 4.85, 31.72], [-2.96, 9.75, 30.34], [1.84, 4.95, 29.18], [-1.58, 1.63, 39.33], [-6.36, 6.54, 38.13], [-1.59, 1.63, 36.87], [-3.18, 3.27, 35.58], [-1.59, 1.63, 34.31], [0.0, -0.0, 33.03], [-1.6, 1.65, 31.7], [-2.86, 13.08, 30.5], [1.76, 7.93, 29.23], [-1.48, 4.9, 39.33], [0.11, 3.27, 38.13], [-1.48, 4.9, 36.87], [-3.07, 6.54, 35.58], [-1.48, 4.9, 34.31], [0.11, 3.27, 33.03], [-1.48, 4.89, 31.73], [0.11, 3.33, 30.34], [-1.66, 4.98, 29.16], [-1.37, 8.17, 39.33], [0.22, 6.54, 38.13], [-1.37, 8.17, 36.87], [-2.96, 9.81, 35.58], [-1.37, 8.17, 34.31], [0.22, 6.54, 33.04], [-1.37, 8.18, 31.73], [0.19, 6.48, 30.5], [-1.2, 8.09, 29.16]], "largest_force_eV_per_A": 0.073}, "notes_on_the_results": {"warnings": ["The Fermi level has reached r²SCAN's own conduction band, whose carriers hold it back, so the barriers are less sure. The edges are read just behind the relaxed atoms."]}, "run_times": ["structure search with the learned potential PET-MAD and D3 (164 atoms): 468 s on 16 vCPUs (AMD EPYC).", "r²SCAN+rVV10 potentials and edges of a bulk crystal in our DFT code (11 atoms): 6 s on 16 vCPUs (AMD EPYC).", "HSE06 band edges of a bulk crystal in our DFT code (11 atoms): 14 s on 16 vCPUs (Intel Xeon).", "r²SCAN+rVV10 relaxation of a slab in our DFT code, 3 runs (54 to 164 atoms): 73 to 486 s each on 16 vCPUs (Intel Xeon).", "r²SCAN+rVV10 single point of a slab in our DFT code (164 atoms): 215 s on 60 vCPUs (AMD EPYC).", "r²SCAN+rVV10 single point of a slab in our DFT code, 2 runs (54 to 110 atoms): 55 to 153 s each on 16 vCPUs (Intel Xeon)."]}